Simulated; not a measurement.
{"property": "nucleation of a metal on a surface: a small cluster, flat against heaped", "metal": "Ru", "atoms": 5, "substrate": "bare β-Si₃N₄(0001)", "series": ["Ru clusters on bare β-Si₃N₄(0001), by the number of atoms", "Clusters of 5 atoms on bare β-Si₃N₄(0001), by the metal", "Clusters of 5 Ru atoms, by the substrate"], "slab": "The slab was cut from the bulk crystal, with five atomic planes. Its lowest layers are held at the bulk's places, and their cut bonds are capped with H. Its top was annealed with the learned potential PET-MAD-S 1.6, and r²SCAN+rVV10 then chose among several forms. Its cell has 123 atoms. This is the cleaved face, whose threefold Si and twofold N atoms have states in the gap. The crystal's own narrow channels run straight through the slab, to its held back. So a structure in which the slab's atoms have moved far can count some of that gain as binding.", "method": "Plane-wave PAW DFT, with a dipole correction, a 2×2 k-mesh and 0.03 eV of Gaussian smearing, from which the energies are extrapolated to none. r²SCAN+rVV10 (cutoff 510 eV) chose the structures. PBEsol (510 eV) and rev-vdW-DF2 (510 eV) relaxed those again wherever they give a value, with no wider search. All are on r²SCAN+rVV10's lattice. In the DFT code each final energy had a search for lower electronic states with collinear spins, which doesn't try every magnetic order. There is no spin–orbit, zero-point or thermal term, and no vibrations were calculated. The free atom is in each method's lowest state, which needn't be the real atom's.", "search": "The learned potentials PET-MAD-S v1.6.0 and PET-OMat-S v1.0.0 (with D3) and a third one relaxed 590 random, grown and altered starts, and any that split or came within 4.3 Å of its periodic image was dropped. r²SCAN+rVV10 at 450 eV on a 1×1 k-mesh shifted off Γ began to relax 25 of their low structures, and went on with 7, of which 3 had the full settings. A potential also chose some of the relaxations' steps, but every structure here ends on DFT's own forces (at most 0.06 eV/Å, or 0.08 in the other relaxed methods).", "definitions": "A cluster is heaped if an atom sits on top of others, or stands over 1.2 Å above one and clearly further from the slab, so an upright one counts. Any other is called flat, and can be tilted, puckered or even three-dimensional. Either may be a saddle. One under which a bond of the slab has parted counts apart, as reacted. Reactions, alloying and defects weren't searched for. But for their difference, the energies are of the lower of flat and heaped, and a positive binding is a gain.", "known_errors": "This method missed our own marks against measurements. In r²SCAN+rVV10, dimers' binding on metals had a median error of 47% (0.09 eV; always guessing the measured median gives 34%), too strong in 6 of 14, with the right sign in 10 of 11 changes over 0.1 eV. Lone atoms' binding, nearly all on metals, had a median error of 26% (0.53 eV; always guessing the measured median gives 15%), too strong in 21 of 26, with the right sign in 48 of 62 changes over 0.1 eV. Whether the flat cluster of six is the lower gave the observed wetting in 50 of 59 pairs, and wrongly said 'wets' in 9 and 'does not wet' in 0, while guessing that metals alone are wetted gets 50. No nitride, silica or passivated face was among these. A search of twice the effort from another seed, on 25 random pairs of this sort, ended over 0.1 eV lower for 8 of 129 structures and as much higher for 1 (by at most 1.2 eV, or 11% of that one's binding against free atoms). It found 6 forms that the first hadn't, and missed 3. With a denser mesh (and a metal one layer thicker) or a wider sheet, the binding per atom of 12 clusters of four against free atoms moved by at most 0.09 eV (2%). Heaped less flat moved by at most 0.11 eV (10% of its mean size), but for one case whose new search missed the lowest heap, by 2.0 eV.", "energies_eV": {"heaped less flat, for the whole cluster (positive if flat is lower)": {"r²SCAN+rVV10": 0.92, "PBEsol": 1.01, "rev-vdW-DF2": 1.13}, "binding per atom, against lone adatoms": {"r²SCAN+rVV10": 0.1, "PBEsol": 0.22, "rev-vdW-DF2": 0.3}, "binding of the last atom, against a lone adatom": {"r²SCAN+rVV10": -0.1, "PBEsol": -0.05, "rev-vdW-DF2": -0.05}, "energy per atom over the bulk metal": {"r²SCAN+rVV10": 1.25, "PBEsol": 1.42, "rev-vdW-DF2": 1.29}, "binding per atom, against free atoms": {"r²SCAN+rVV10": 5.42, "PBEsol": 6.35, "rev-vdW-DF2": 5.87}, "binding against two clusters, of 3 and 2 atoms": {"r²SCAN+rVV10": -0.73, "PBEsol": -0.72, "rev-vdW-DF2": -0.59}}, "agreement_on_the_sign": {"heaped less flat, for the whole cluster (positive if flat is lower)": "all 3 methods agree", "binding per atom, against lone adatoms": "all 3 methods agree"}, "structures_in_r²SCAN+rVV10": {"surface_cell_ang": [[13.16, 0.0], [-6.58, 11.4]], "flat": {"shape": "planar", "raised_atoms": 0, "distances_between_neighbours_ang": [2.21, 2.25, 2.36, 2.78, 3.28], "each_atom's_nearest_in_the_slab_ang": ["N 1.95", "N 1.94", "N 2.05", "N 1.96", "N 1.95"], "heights_over_the_clean_slab's_highest_atom_but_H_ang": [1.12, 1.13, 1.23, 1.12, 1.19], "largest_move_of_a_slab_atom_but_H_ang": 0.5, "bader_charge_e": 0.59, "atoms'_Hirshfeld_moments_muB": [1.1, 1.0, 0.6, 0.9, 0.3], "moment_of_the_cell_muB": 4.0, "highest_filled_and_lowest_empty_level_on_the_mesh_from_the_vacuum_eV": [-4.83, -4.03], "binding_within_the_cluster_lifted_off_and_frozen_eV": 10.17, "binding_of_that_frozen_cluster_to_the_slab_eV": 16.93, "distance_to_its_periodic_image_ang": 6.4, "atoms_from_its_middle_ang": ["Ru 2.01 2.14 -0.04", "Ru 0.14 3.38 -0.03", "Ru -2.07 -3.39 0.07", "Ru -0.19 -2.23 -0.04", "Ru 0.11 0.10 0.03"], "nearest_slab_atoms_ang": ["N 0.74 4.59 -1.43", "N -1.02 0.65 -1.46", "N 2.98 1.17 -1.43", "N 0.82 -3.10 -1.46", "N -3.38 -2.81 -1.40", "Si 1.95 -0.22 -1.34", "Si -1.49 2.30 -1.34", "Si -1.58 -5.29 -1.31", "Si 2.45 4.18 -1.32", "N -3.41 -5.57 -1.13", "Si -4.23 -4.22 -1.68", "Si -0.21 -3.13 -2.88", "Si -0.53 -0.15 -2.89", "N -1.22 -1.73 -2.85", "Si -0.21 4.54 -2.86", "N -1.21 3.12 -2.88", "N 1.18 -0.35 -2.91", "Si 2.45 -3.09 -1.64", "Si 3.66 1.95 -2.83", "N -1.23 -4.48 -2.88", "N 2.96 3.52 -2.87", "Si -2.93 -1.90 -2.82"]}, "heaped": {"shape": "three-dimensional", "raised_atoms": 1, "distances_between_neighbours_ang": [2.3, 2.31, 2.41, 2.48, 2.53, 2.64, 2.87], "each_atom's_nearest_in_the_slab_ang": ["N 1.96", "N 1.94", "Si 3.14", "N 1.97", "N 2.20, Si 2.34"], "heights_over_the_clean_slab's_highest_atom_but_H_ang": [1.15, 1.21, 2.92, 1.21, 1.28], "largest_move_of_a_slab_atom_but_H_ang": 0.47, "bader_charge_e": 0.56, "atoms'_Hirshfeld_moments_muB": [0.3, 1.0, 2.2, -0.9, 1.4], "moment_of_the_cell_muB": 4.0, "highest_filled_and_lowest_empty_level_on_the_mesh_from_the_vacuum_eV": [-4.79, -4.09], "binding_within_the_cluster_lifted_off_and_frozen_eV": 12.59, "binding_of_that_frozen_cluster_to_the_slab_eV": 13.59, "distance_to_its_periodic_image_ang": 8.8, "atoms_from_its_middle_ang": ["Ru 0.34 -0.60 -0.40", "Ru -1.70 -2.01 -0.34", "Ru 0.67 1.00 1.36", "Ru -1.61 0.62 -0.34", "Ru 2.30 0.98 -0.27"], "nearest_slab_atoms_ang": ["N -2.94 -1.88 -1.83", "N 1.22 -1.50 -1.91", "N -1.16 1.90 -1.77", "N 3.60 1.97 -1.74", "Si 0.58 1.67 -1.70", "Si 0.08 -2.78 -1.76", "Si -3.41 -0.22 -1.72", "N 1.20 3.42 -1.61", "Si 2.84 3.40 -2.03", "Si -2.47 -2.69 -3.28", "Si 1.74 -0.60 -3.26", "N -0.75 -2.88 -3.30", "Si -2.13 2.00 -3.22", "N 1.04 0.99 -3.27", "N -3.14 0.59 -3.26"]}}, "lone_adatom": {"binding_against_the_free_atom_eV": {"r²SCAN+rVV10": 5.32, "PBEsol": 6.13, "rev-vdW-DF2": 5.57}, "in_r²SCAN+rVV10": {"each_atom's_nearest_in_the_slab_ang": ["N 2.06, N 2.22"], "heights_over_the_clean_slab's_highest_atom_but_H_ang": [0.32], "largest_move_of_a_slab_atom_but_H_ang": 0.38, "bader_charge_e": 0.54, "atoms'_Hirshfeld_moments_muB": [2.0], "moment_of_the_cell_muB": 2.0, "highest_filled_and_lowest_empty_level_on_the_mesh_from_the_vacuum_eV": [-5.63, -4.34]}}, "free_atom's_unpaired_electrons": {"r²SCAN+rVV10": 4.0, "PBEsol": 4.0, "rev-vdW-DF2": 4.0, "HSE06+D3(BJ)": 4.0}, "bulk_metal_cohesive_energy_eV": {"r²SCAN+rVV10": 6.67, "PBEsol": 7.77, "rev-vdW-DF2": 7.16}, "clean_slab_in_r²SCAN+rVV10": {"band_edges_from_the_vacuum_on_a_3x3_mesh_through_Gamma_eV": [-6.19, -3.34]}, "other_runs": "Those of the lone adatom, the clean slab and the other references are in this pair's record of two atoms, and each smaller cluster's in its own.", "run_times": ["relaxations with a learned potential, and not DFT, 5 runs (128 atoms): 2 to 21 s each on one shared H100.", "search for a cluster's structures on the learned potential PET-MAD-S v1.6.0 (128 atoms): 1,492 s on 8 vCPUs (AMD EPYC).", "search for a cluster's structures on the learned potential PET-OMat-S v1.0.0 (128 atoms): 1,977 s on 8 vCPUs (AMD EPYC).", "r²SCAN+rVV10 points of a first look at a cluster, in the DFT code, 10 runs (128 atoms): 281 to 754 s each on 8 vCPUs (AMD EPYC).", "r²SCAN+rVV10 points of a first look at a cluster (first steps chosen on PET-MAD-S v1.6.0, corrected to them), in the DFT code, 8 runs (128 atoms): 243 to 511 s each on 8 vCPUs (AMD EPYC).", "r²SCAN+rVV10 points of a first look at a cluster (first steps chosen on PET-OMat-S v1.0.0, corrected to them), in the DFT code, 7 runs (128 atoms): 263 to 770 s each on 8 vCPUs (AMD EPYC).", "r²SCAN+rVV10 points that relax a cluster, in the DFT code, 2 runs (128 atoms): 300 to 699 s each on 8 vCPUs (AMD EPYC).", "r²SCAN+rVV10 points that relax a cluster (first steps chosen on PET-MAD-S v1.6.0, corrected to them), in the DFT code, 2 runs (128 atoms): 189 to 574 s each on 8 vCPUs (AMD EPYC).", "r²SCAN+rVV10 points that relax a cluster (first steps chosen on PET-OMat-S v1.0.0, corrected to them), in the DFT code, 3 runs (128 atoms): 190 to 558 s each on 8 vCPUs (AMD EPYC).", "r²SCAN+rVV10 points that relax a cluster, with the search for lower states, in the DFT code, 2 runs (128 atoms): 761 to 2,481 s each on 16 vCPUs (AMD EPYC).", "r²SCAN+rVV10 points that relax a cluster, with the search for lower states (first steps chosen on PET-MAD-S v1.6.0, corrected to them), in the DFT code (128 atoms): 1,237 s on 16 vCPUs (AMD EPYC).", "PBEsol points that relax a cluster, with the search for lower states, in the DFT code, 2 runs (128 atoms): 587 to 845 s each on 16 vCPUs (AMD EPYC, Intel Xeon).", "rev-vdW-DF2 points that relax a cluster, with the search for lower states, in the DFT code, 2 runs (128 atoms): 614 to 662 s each on 16 vCPUs (AMD EPYC).", "r²SCAN+rVV10 single points of a cluster lifted off its slab, with the search for lower states, in the DFT code, 2 runs (5 atoms): 356 to 1,237 s each on 8 vCPUs (AMD EPYC)."]}